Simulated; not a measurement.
{"material": "Fm-3m Pt(100) on Pnnm FeAs₂(101)", "family": "metals on semiconductors and insulators", "design": {"substrate": "FeAs2", "film": "Pt", "fit": 1}, "method": "One abrupt interface between two stoichiometric slabs in vacuum, at 0 K, with the film strained to the substrate. Indices are on the axes of each space group's standard setting. Each crystal was relaxed beforehand in r²SCAN+rVV10 in VASP. The learned potential PET-MAD ranked its faces and endings, and with D3 chose the arrangement, and but for magnetic metals and some other magnets set the film's thinning and inner displacements and each slab's far face, which DFT holds as they are. r²SCAN+rVV10 in our DFT code (PAW, 480 eV, dipole correction) relaxed up to 6 Å on each side of the interface, and the same atoms of each slab alone, for up to three pairs of endings. The values are those of the pair with the highest work of separation less the cost of its two cuts, which is the potential's less what the bare slabs gain in DFT. Band edges are those of the unstrained bulk crystals in HSE06, plus any spin–orbit shift from r²SCAN in VASP, lined up by the atoms' potentials in each slab's middle, and followed to the interface along any field there.", "check_against_measurements": {"summary": "The barriers were compared with published measurements on 249 pairs, whatever face was measured and with a pair's two barriers related by its measured gap, and were 0.45 eV off for electrons and 0.53 for holes (root mean square), with the largest misses on wide gaps. Their differences between two substrates under one metal beat predicting none, though for electrons only narrowly without the gaps of over 5 eV, but those between two metals on one substrate didn't: they were 0.44 eV off against 0.38, though 70% of those measured at 0.2 eV or more had the right sign. The works were compared with those of 62 pairs, mostly from liquid drops on ceramics or glass and then raised by 28% (the median by which the solid metals' calculated surface energies exceed their liquids' measured surface tensions), and were 0.76 J/m² too high on average, most of all on nitrides, SiC and diamond, and their differences were worse than predicting none (1.04 against 0.54 J/m²). The dipole is unchecked. Where two metals' barriers were calculated to differ by 0.65 eV or more, the measured difference was typically a third of that, so a ranking of metals is the calculation's, and may not hold in real contacts. The 25 electron barriers that were calculated at 0.6 eV or less, with 1.5 eV or more for holes, were 0.5 eV too low on average. About a fifth of the library was added after this comparison: most of its magnets, ordered alloys and semimetals, every crystal of over 24 atoms, and those with Pr, Nd or a noble gas. Eleven electron barriers with those metals, seven of them Cr's, were then 0.77 eV off, or 0.43 without Cr on BN, which was 2.2 eV too low. Three more were stopped unfinished.", "properties": {"electron barrier": {"bar": "missed, with an error in a change of substrate of 0.63 eV, against a bar of 0.40 and 1.31 for predicting no change", "least_change_taken_as_resolved": "0.65 eV"}, "hole barrier": {"bar": "missed, with an error in a change of substrate of 0.80 eV, against a bar of 0.40 and 1.71 for predicting no change", "least_change_taken_as_resolved": "0.8 eV"}}, "failed": {"a barrier's change between two metals on one substrate": "an error of 0.44 eV, against a bar of 0.40 and 0.38 for predicting no change", "work of separation": "an error in a change of 1.04 J/m², against a bar of 0.45 and 0.54 for predicting no change"}}, "known_limit": "Against measurements of liquid metals on crystals with a gap, this method's works of separation did worse than predicting no change. They are those of ideal, clean faces, and can be many times the measured ones, above all on diamond, SiC and nitrides.", "warnings": ["FeAs₂ is taken to have no magnetic order, and so has no spin here, whether or not r²SCAN would give it a moment.", "Nothing tests how far the two crystals would react in time, or whether this interface could be grown. Other faces, endings or oxygen contents can give very different values."], "caution": "Some of these results are doubtful; see the notes after them.", "substrate": {"formula": "FeAs2", "space_group": "Pnnm", "lattice_lengths_A": [5.241, 5.952, 2.864], "face": "(101)", "cells_in_the_ending": 1, "outer_planes_before_relaxing": "As₂, Fe₂ at 0.4 Å, As₂ at 0.9 Å, As₂ at 2.5 Å", "on_the_relaxed_bare_face": "each element's outermost atom lies at a depth of 0.0 Å for As and 0.5 Å for Fe", "hse06_gap_eV": 1.32, "r2scan_rvv10_gap_without_spin_orbit_coupling_eV": 0.52, "spin_orbit_coupling_included": true, "bare_ionisation_energy_eV": 5.38, "bare_electron_affinity_eV": 4.06}, "film": {"formula": "Pt", "space_group": "Fm-3m", "lattice_lengths_A": [3.935, 3.935, 3.935], "face": "(100)", "cells_in_the_ending": 1, "outer_planes_before_relaxing": "Pt, Pt at 2.0 Å", "note": "The lattice lengths are the unstrained crystal's, and the bare levels the strained film's.", "bare_work_function_eV": 5.82}, "fit": "9 cells of Pt(100) on 2 of FeAs₂(101), with [01-1] along [1-1-1], in 71.1 Å² and 162 atoms; the film is strained by +1.2% and +0.8% in the plane and −1.6% along its normal", "values": {"electron_barrier_eV": 0.8, "hole_barrier_eV": 0.52, "work_of_separation_J_per_m2": 3.37, "shortest_distance_across_A": 2.34, "interface_dipole_eV": 0.95}, "standard_errors": {}, "definitions": {"electron_barrier_eV": "The substrate's conduction edge less the Fermi level.", "hole_barrier_eV": "The Fermi level less the substrate's valence edge.", "work_of_separation_J_per_m2": "The energy to part the interface into two relaxed slabs, with the film still strained.", "shortest_distance_across_A": "The shortest distance between an atom of the substrate and one of the film.", "interface_dipole_eV": "How far joining raises the film's levels against the substrate's, from where a common vacuum level puts them."}, "search": ["the learned potential PET-MAD, with D3's dispersion, relaxed 32 placings, and has a work of separation of 3.30 J/m² for this one", "FeAs₂ ends, before relaxing and in one cell of its face, in As₂, Fe₂ at 0.4 Å, As₂ at 0.9 Å, As₂ at 2.5 Å"], "other_endings": [], "bonding": "shortest distance across 2.34 Å (Pt–As, the film's atom first); contacts within 1.17 times their covalent radii and 0.7 Å of both atoms' shortest: Pt–As 16.9 per nm² at 2.34–2.92 Å, Pt–Fe 12.7 per nm² at 2.54–2.96 Å", "structure": {"cell_A": [[5.952, 5.972, 0.0], [-5.952, 5.972, 0.0], [0.0, 0.0, 46.08]], "symbols": "As As Fe Fe As As As As Fe Fe As As As As Fe Fe As As As As Fe Fe As As As As Fe Fe As As As As Fe Fe As As As As Fe Fe As As As As Fe Fe As As As As Fe Fe As As As As Fe Fe As As As As Fe Fe As As As As Fe Fe As As As As Fe Fe As As As As Fe Fe As As As As Fe Fe As As As As Fe Fe As As As As Fe Fe As As As As Fe Fe As As Pt Pt Pt Pt Pt Pt Pt Pt Pt Pt Pt Pt Pt Pt Pt Pt Pt Pt Pt Pt Pt Pt Pt Pt Pt Pt Pt Pt Pt Pt Pt Pt Pt Pt Pt Pt Pt Pt Pt Pt Pt Pt Pt Pt Pt Pt Pt Pt Pt Pt Pt Pt Pt Pt", "substrate_atoms": 108, "positions_from_the_learned_potential_A": [[2.11, 4.21, 6.86], [0.87, 1.22, 6.86], [0.06, 5.09, 7.29], [-3.03, 8.07, 7.29], [3.81, 5.94, 7.43], [-0.83, 8.93, 7.43], [2.16, 2.83, 9.3], [0.82, 5.81, 9.3], [-0.01, 3.64, 9.74], [-2.96, 6.62, 9.73], [3.81, 4.5, 10.14], [-0.83, 7.48, 10.14], [-3.79, 7.42, 11.78], [0.82, 4.43, 11.78], [-0.0, 2.27, 12.22], [2.98, 5.25, 12.22], [-2.16, 9.06, 12.67], [-0.82, 6.07, 12.67], [-3.79, 6.04, 14.29], [0.82, 3.06, 14.29], [-0.0, 0.89, 14.74], [2.98, 3.88, 14.74], [-2.16, 7.69, 15.19], [-0.82, 10.67, 15.19], [2.16, 4.67, 16.8], [0.82, 1.68, 16.8], [-0.0, 5.49, 17.25], [-2.98, 8.48, 17.25], [-2.16, 6.31, 17.7], [-0.82, 9.3, 17.7], [2.16, 3.3, 19.32], [-5.13, 6.28, 19.32], [0.0, 4.12, 19.76], [-2.98, 7.11, 19.76], [3.79, 4.94, 20.21], [-0.82, 7.93, 20.21], [-3.79, 7.9, 21.83], [0.82, 4.91, 21.83], [-0.0, 2.75, 22.28], [2.98, 5.73, 22.28], [-2.16, 9.54, 22.73], [-0.82, 6.55, 22.73], [-3.79, 6.51, 24.34], [0.81, 3.53, 24.35], [0.02, 1.37, 24.74], [2.97, 4.38, 24.78], [-2.16, 8.19, 25.19], [5.13, 5.19, 25.15], [2.06, 5.01, 26.99], [0.85, 2.07, 26.89], [-0.02, 11.9, 27.14], [-2.95, 8.94, 27.23], [-2.24, 6.79, 27.62], [-0.77, 9.73, 27.62], [-3.84, 4.21, 6.86], [0.87, 7.19, 6.86], [0.06, 11.06, 7.29], [2.92, 8.07, 7.29], [-2.14, 5.94, 7.43], [-0.83, 2.96, 7.43], [2.16, 8.8, 9.3], [-5.13, 5.81, 9.3], [-0.01, 9.61, 9.74], [2.99, 6.62, 9.73], [-2.15, 4.5, 10.14], [-0.83, 1.51, 10.14], [2.16, 7.42, 11.78], [0.82, 10.4, 11.78], [0.0, 8.24, 12.22], [-2.98, 5.25, 12.22], [-2.16, 3.09, 12.67], [5.13, 6.07, 12.67], [2.16, 6.04, 14.29], [0.82, 9.03, 14.29], [0.0, 6.86, 14.74], [-2.98, 3.88, 14.74], [3.79, 7.69, 15.19], [-0.82, 4.7, 15.19], [-3.79, 4.67, 16.8], [0.82, 7.66, 16.8], [-0.0, 11.46, 17.25], [2.98, 8.48, 17.25], [3.79, 6.31, 17.7], [-0.82, 3.33, 17.7], [2.16, 9.27, 19.32], [0.82, 6.28, 19.32], [0.0, 10.09, 19.76], [2.98, 7.11, 19.76], [-2.16, 4.94, 20.21], [-0.82, 1.95, 20.21], [2.16, 7.9, 21.83], [0.82, 10.88, 21.83], [0.0, 8.72, 22.28], [-2.98, 5.73, 22.28], [-2.16, 3.57, 22.73], [5.13, 6.55, 22.73], [2.16, 6.52, 24.34], [0.83, 9.5, 24.33], [0.01, 7.35, 24.8], [-2.98, 4.36, 24.78], [-2.15, 2.2, 25.19], [-0.82, 5.2, 25.27], [-3.84, 5.05, 26.99], [0.93, 8.0, 26.95], [-0.03, 5.93, 27.38], [3.03, 8.9, 27.23], [3.84, 6.75, 27.67], [-0.81, 3.69, 27.66], [0.21, 10.07, 39.22], [-1.77, 10.07, 37.34], [0.21, 10.07, 35.41], [-1.76, 10.07, 33.48], [0.22, 10.04, 31.47], [4.03, 4.06, 29.65], [-3.76, 6.09, 39.22], [-5.74, 6.09, 37.34], [-3.76, 6.09, 35.41], [-5.75, 6.08, 33.46], [-3.77, 6.08, 31.53], [-5.75, 6.08, 29.6], [-1.77, 8.08, 39.22], [-3.76, 8.08, 37.34], [-1.77, 8.08, 35.41], [-3.76, 8.06, 33.51], [-1.77, 8.08, 31.56], [-3.83, 8.03, 29.49], [2.2, 8.08, 39.22], [0.21, 8.08, 37.34], [2.2, 8.08, 35.41], [0.22, 8.1, 33.47], [2.18, 8.1, 31.5], [0.29, 8.1, 29.39], [-1.77, 4.1, 39.22], [-3.76, 4.1, 37.34], [-1.77, 4.1, 35.41], [-3.77, 4.1, 33.48], [-1.8, 4.08, 31.61], [-3.76, 4.17, 29.44], [0.21, 6.09, 39.22], [-1.77, 6.09, 37.34], [0.21, 6.09, 35.41], [-1.77, 6.1, 33.48], [0.29, 6.15, 31.57], [-1.7, 6.04, 29.76], [4.18, 6.09, 39.22], [2.2, 6.09, 37.34], [4.18, 6.09, 35.41], [2.21, 6.1, 33.49], [4.14, 6.1, 31.52], [2.19, 6.06, 29.42], [0.21, 2.11, 39.22], [-1.77, 2.11, 37.34], [0.21, 2.11, 35.41], [-1.78, 2.09, 33.49], [0.21, 2.1, 31.55], [-1.78, 2.19, 29.6], [2.2, 4.1, 39.22], [0.21, 4.1, 37.34], [2.2, 4.1, 35.41], [0.2, 4.1, 33.5], [2.19, 4.08, 31.62], [0.3, 4.13, 29.71]], "relaxed_positions_A": [[2.11, 4.21, 6.86], [0.87, 1.22, 6.86], [0.06, 5.09, 7.29], [-3.03, 8.07, 7.29], [3.81, 5.94, 7.43], [-0.83, 8.93, 7.43], [2.16, 2.83, 9.3], [0.82, 5.81, 9.3], [-0.01, 3.64, 9.74], [-2.96, 6.62, 9.73], [3.81, 4.5, 10.14], [-0.83, 7.48, 10.14], [-3.79, 7.42, 11.78], [0.82, 4.43, 11.78], [0.0, 2.27, 12.22], [2.98, 5.25, 12.22], [-2.16, 9.06, 12.67], [-0.82, 6.07, 12.67], [-3.79, 6.04, 14.29], [0.82, 3.06, 14.29], [0.0, 0.89, 14.74], [2.98, 3.88, 14.74], [-2.16, 7.69, 15.19], [-0.82, 10.67, 15.19], [2.16, 4.67, 16.8], [0.82, 1.68, 16.8], [0.0, 5.49, 17.25], [-2.98, 8.48, 17.25], [-2.16, 6.31, 17.7], [-0.82, 9.3, 17.7], [2.16, 3.3, 19.32], [-5.13, 6.28, 19.32], [0.0, 4.12, 19.76], [-2.98, 7.11, 19.76], [3.79, 4.94, 20.21], [-0.82, 7.93, 20.21], [-3.79, 7.9, 21.83], [0.82, 4.91, 21.83], [0.0, 2.75, 22.28], [2.98, 5.73, 22.28], [-2.16, 9.54, 22.73], [-0.82, 6.55, 22.73], [-3.8, 6.5, 24.34], [0.8, 3.53, 24.36], [0.01, 1.37, 24.75], [2.96, 4.39, 24.81], [-2.16, 8.18, 25.18], [5.13, 5.19, 25.16], [1.98, 4.89, 26.94], [0.84, 2.05, 26.9], [-0.02, 11.87, 27.16], [-2.94, 8.91, 27.21], [-2.24, 6.77, 27.64], [-0.79, 9.7, 27.63], [-3.84, 4.21, 6.86], [0.87, 7.19, 6.86], [0.06, 11.06, 7.29], [2.92, 8.07, 7.29], [-2.14, 5.94, 7.43], [-0.83, 2.96, 7.43], [2.16, 8.8, 9.3], [-5.13, 5.81, 9.3], [-0.01, 9.61, 9.74], [2.99, 6.62, 9.73], [-2.15, 4.5, 10.14], [-0.83, 1.51, 10.14], [2.16, 7.42, 11.78], [0.82, 10.4, 11.78], [0.0, 8.24, 12.22], [-2.98, 5.25, 12.22], [-2.16, 3.09, 12.67], [5.13, 6.07, 12.67], [2.16, 6.04, 14.29], [0.82, 9.03, 14.29], [0.0, 6.86, 14.74], [-2.98, 3.88, 14.74], [3.79, 7.69, 15.19], [-0.82, 4.7, 15.19], [-3.79, 4.67, 16.8], [0.82, 7.66, 16.8], [0.0, 11.46, 17.25], [2.98, 8.48, 17.25], [3.79, 6.31, 17.7], [-0.82, 3.33, 17.7], [2.16, 9.27, 19.32], [0.82, 6.28, 19.32], [0.0, 10.09, 19.76], [2.98, 7.11, 19.76], [-2.16, 4.94, 20.21], [-0.82, 1.95, 20.21], [2.16, 7.9, 21.83], [0.82, 10.88, 21.83], [0.0, 8.72, 22.28], [-2.98, 5.73, 22.28], [-2.16, 3.57, 22.73], [5.13, 6.55, 22.73], [2.16, 6.53, 24.35], [0.82, 9.5, 24.33], [0.0, 7.34, 24.81], [-2.98, 4.36, 24.79], [-2.15, 2.2, 25.19], [-0.83, 5.21, 25.26], [-3.83, 5.04, 26.98], [0.94, 7.99, 26.95], [-0.02, 5.9, 27.44], [3.04, 8.89, 27.24], [3.93, 6.81, 27.75], [-0.81, 3.67, 27.7], [0.24, 10.07, 39.23], [-1.74, 10.07, 37.35], [0.24, 10.07, 35.42], [-1.73, 10.07, 33.51], [0.25, 10.01, 31.53], [4.07, 4.06, 29.72], [-3.73, 6.09, 39.23], [-5.71, 6.09, 37.35], [-3.73, 6.09, 35.42], [-5.73, 6.07, 33.48], [-3.72, 6.09, 31.6], [-5.73, 6.07, 29.69], [-1.74, 8.08, 39.23], [-3.73, 8.08, 37.35], [-1.74, 8.08, 35.42], [-3.73, 8.07, 33.54], [-1.73, 8.08, 31.6], [-3.83, 8.02, 29.52], [2.22, 8.08, 39.23], [0.24, 8.08, 37.35], [2.22, 8.08, 35.42], [0.25, 8.09, 33.53], [2.21, 8.09, 31.55], [0.35, 8.06, 29.43], [-1.74, 4.1, 39.23], [-3.73, 4.1, 37.35], [-1.74, 4.1, 35.42], [-3.74, 4.11, 33.52], [-1.78, 4.09, 31.66], [-3.77, 4.19, 29.49], [0.24, 6.09, 39.23], [-1.74, 6.09, 37.35], [0.24, 6.09, 35.42], [-1.73, 6.11, 33.53], [0.35, 6.16, 31.57], [-1.69, 6.05, 29.8], [4.21, 6.09, 39.23], [2.22, 6.09, 37.35], [4.21, 6.09, 35.42], [2.23, 6.09, 33.54], [4.13, 6.11, 31.56], [2.21, 5.96, 29.26], [0.24, 2.11, 39.23], [-1.74, 2.11, 37.35], [0.24, 2.11, 35.42], [-1.75, 2.1, 33.53], [0.24, 2.11, 31.62], [-1.77, 2.2, 29.68], [2.22, 4.1, 39.23], [0.24, 4.1, 37.35], [2.22, 4.1, 35.42], [0.22, 4.12, 33.53], [2.22, 4.09, 31.65], [0.3, 4.11, 29.77]], "largest_force_eV_per_A": 0.04}, "notes_on_the_results": {"warnings": ["Alone, the slab of FeAs₂ has states deep in its gap, as a face that isn't fully reconstructed does. Its bare levels, the dipole and the work may therefore be far from a real surface's, and so may the line-up where the crystals hardly bond."]}, "run_times": ["structure search with the learned potential PET-MAD and D3 (162 atoms): 215 s on 16 vCPUs (AMD EPYC).", "r²SCAN+rVV10 potentials and edges of a bulk crystal in our DFT code (6 atoms): 11 s on 16 vCPUs (AMD EPYC).", "HSE06 band edges of a bulk crystal in our DFT code (6 atoms): 8 s on 16 vCPUs (AMD EPYC).", "r²SCAN+rVV10 relaxation of a slab in our DFT code, 3 runs (54 to 162 atoms): 35 to 878 s each on 16 vCPUs (AMD EPYC).", "r²SCAN+rVV10 single point of a slab in our DFT code, 3 runs (54 to 162 atoms): 58 to 770 s each on 16 vCPUs (AMD EPYC)."]}